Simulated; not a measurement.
{"property": "structure and energy of a dislocation's core", "host": "GaP", "host_structure": "zinc-blende", "dislocation": "Frank partial of interstitial type", "burgers_vector": "1/3⟨111⟩, 3.15 Å long", "line": "⟨110⟩", "fault_plane": "{111}", "form": "Ga core: 5/7 ring, with every atom fourfold; P core: a bonding that the learned potential proposed, split or spread over 7 Å (rings as seen along the line)", "series": "The Frank partial of interstitial type by host and by form, and the dislocations of GaP.", "cell": "A periodic cell of 312 atoms, 7.7 Å long along the line, has two straight dislocations of opposite sign, joined by a ribbon of extrinsic stacking fault. Each lies 19 Å from the nearest other, and the cell was strained to cancel its mean stress, except along the line. The two cores are chemically unlike, and can carry opposite charges, which shifts each one's electrostatic potential.", "method": "Plane-wave PAW DFT, at 0 K, with no vibrations or spin–orbit coupling. Every run has a cutoff of 330 eV (the middle of its fade, and below the program's default for many elements) and Gaussian smearing of 0.01 eV. r²SCAN relaxed the structures, at its own lattice. The values in HSE06 and a dielectric-dependent r²SCAN hybrid (10.7% exact exchange, which is 1/ε∞ in r²SCAN) are single points on those. Each supercell's energy follows the DFT code's search for lower electronic states, magnetic ones included. Forces are under 0.005 eV/Å on a 1×1×2 k-mesh that is shifted by a quarter step. The final energies and bands are on Γ-centred meshes, of 1×1×6 in r²SCAN, and 1×1×4 in HSE06 and the dielectric-dependent r²SCAN hybrid.", "search": "Classical potentials, fitted to other crystals of this sort or to this one, relaxed 7854 starts from elasticity, some after heating. DFT relaxed 3 of their low or well-known forms. The learned potential PET-MAD then relaxed 480 random leaps from the lowest, and DFT relaxed 3 of its other forms. Only neutral, stoichiometric cells of this period were tried.", "definition": "Energies are for each Å of one dislocation, as the mean of the two. The excess is over the same atoms in the perfect crystal, and depends on this cell. The core's energy is that less the array's anisotropic elastic energy and the fault's, such that a lone dipole of width d along x has 2 E_core + 2 K ln(d/b) + γd. So it depends on the choice of b as the core's radius. The excess volume is the cell's over the crystal's for the same atoms, at the crystal's length along the line.", "known_errors": "This kind of calculation missed its check against measurements. Only 4 of 11 HSE06 level depths were within a factor of 1.5 (median error 61%), and those of partials in CdTe, ZnSe and GaN, which charge each other in these cells, were 680–850% too deep. r²SCAN matched 9 of 11 imaged forms, no better than guessing, missing AlN's edge and GaN's mixed core. Two spacings in CdTe were 1% and 11% too wide. Energies and bond lengths are unchecked. For the lowest forms of 12 partials and Lomer dislocations, a cell with 1.8 times the atoms changed the core's energy by 0.005 eV/Å (2%) on average, and the array's HSE06 gap by 0.05 eV (5%). Split and metallic cores can change several times as much. In 19 random cases, twice as many leaps from another seed found a lower form twice, by up to 0.015 eV/Å (4%), and once missed the first search's, by 0.07 eV/Å (12%). In 58 tests of r²SCAN, PBEsol and RPBE on small cells, these settings gave forces within 0.5% of those at 600 eV with the default cores.", "doubts": ["Some of these results are doubtful; see the notes after them."], "excess_energy_eV_per_ang": {"r²SCAN": 1.089, "HSE06": 1.088, "dielectric-dependent r²SCAN hybrid": 1.13}, "agreement": "They span 0.042 eV/Å, or 4% of their mean size.", "in_r²SCAN": {"core_energy_eV_per_ang": 0.826, "elastic_energy_eV_per_ang": 0.238, "prefactor_K_eV_per_ang": 0.384, "fault_energy_mJ_per_m2": 43, "excess_volume_ang3_per_ang": 1.7, "crystal": {"lattice_ang": {"a": 5.452}, "stiffness_GPa": {"C11": 142, "C12": 61, "C44": 73}}}, "forms": {"starts_that_gave_no_form_of_their_own": {"5/7 ring, with every atom fourfold": "It became another, higher form."}}, "Kohn_Sham_levels": {"about": "In eV above the perfect crystal's valence edge, as the potential at the atoms farthest from the cores places it, and at the mesh's k-points. They include the shifts from the array's strain and its fault. Where has_gap is false, bands overlap or are partly filled. bands has up to four filled and four empty ones that reach into the gap (in a magnetic cell each is one spin's), each as its lowest and highest level, its filling, and at its end nearest mid-gap its shares within 2.3 bonds of the Ga core and the P core (where an even spread gives 0.11).", "r²SCAN": {"crystal's_gap": 1.85, "highest_filled_level": 0.76, "lowest_empty_level": 0.8, "has_gap": false}, "HSE06": {"crystal's_gap": 2.23, "highest_filled_level": 0.94, "lowest_empty_level": 1.1, "has_gap": false, "sum_of_the_moments'_sizes_muB": 0.43, "bands": [[-0.07, 0.2, 1.0, 0.86, 0.0], [-0.02, 0.31, 1.0, 0.87, 0.0], [0.35, 0.86, 1.0, 0.0, 0.94], [0.52, 1.12, 0.75, 0.0, 0.95], [0.94, 2.01, 0.25, 0.88, 0.0], [1.1, 2.02, 0.0, 0.88, 0.0], [2.02, 2.28, 0.0, 0.31, 0.25], [2.02, 2.28, 0.0, 0.36, 0.21]]}, "dielectric-dependent r²SCAN hybrid": {"crystal's_gap": 2.35, "highest_filled_level": 0.9, "lowest_empty_level": 1.2, "has_gap": false, "sum_of_the_moments'_sizes_muB": 0.42}}, "structure_in_r²SCAN": {"about": "z is along the line, and y normal to {111}. The atoms nearest to a core are given as element, x, y and z in Å from its middle, and Löwdin charge in e (less the cell's mean). Atoms count as bonded within 1.2 times the crystal's bond, and like ones that share no unlike neighbour within 1.22 times their covalent radii's sum and 1.4 bonds (1.5 if both lack a neighbour). A core is named after the element of most of its oddly bonded atoms.", "cell_ang": [[20.08, -20.52, -0.07], [20.04, 20.52, -0.22], [0.0, 0.0, 7.71]], "Ga core": {"period_ang": 3.86, "in_7.71_ang_of_line": {"rings_of_3_4_5_or_7_atoms": {"5": 4, "7": 6}, "atoms_without_their_four_usual_neighbours": {"Ga bonded to 2 Ga and 2 P": 4}}, "shortest_and_longest_bonds_ang": {"Ga–P": [2.28, 2.56], "Ga–Ga": [2.49, 2.57]}, "least_and_greatest_bond_angle_deg": [85, 136], "least_and_greatest_Voronoi_volume_percent_over_the_crystal's": [-10.4, 12.1], "electron's_potential_energy_around_it_over_the_far_atoms'_eV": 0.13, "atoms": ["Ga 0.67 -0.81 3.38 0.03", "Ga 0.67 -0.81 7.23 0.03", "Ga 1.32 0.69 5.35 0.00", "Ga 1.32 0.69 1.50 0.00", "P -1.35 -1.61 6.27 -0.12", "P -1.36 -1.61 2.42 -0.12", "Ga -2.40 -0.57 4.28 0.13", "Ga -2.41 -0.57 0.43 0.13", "P -2.28 1.98 0.16 -0.12", "P -2.28 1.98 4.01 -0.12", "P 1.02 2.94 5.74 -0.09", "P 1.02 2.94 1.89 -0.09", "Ga -0.24 3.37 7.70 0.13", "Ga -0.24 3.38 3.84 0.13", "P 2.35 -2.44 3.69 -0.12", "P 2.36 -2.44 7.55 -0.12", "P 3.60 0.36 5.59 -0.09", "P 3.60 0.36 1.74 -0.09", "Ga 3.58 -1.92 1.77 0.11", "Ga 3.58 -1.92 5.62 0.11", "Ga -1.27 -4.04 6.07 0.12", "Ga -1.27 -4.04 2.21 0.12", "Ga -3.46 2.77 2.07 0.11", "Ga -3.46 2.77 5.93 0.11"]}, "P core": {"period_ang": 7.71, "in_7.71_ang_of_line": {"rings_of_3_4_5_or_7_atoms": {"4": 2, "5": 7, "7": 6}, "atoms_without_their_four_usual_neighbours": {"Ga bonded to 5 P": 2, "P bonded to 3 Ga and 1 P": 6}}, "shortest_and_longest_bonds_ang": {"Ga–P": [2.27, 2.61], "P–P": [2.2, 2.26]}, "least_and_greatest_bond_angle_deg": [76, 162], "least_and_greatest_Voronoi_volume_percent_over_the_crystal's": [-10.7, 12.8], "electron's_potential_energy_around_it_over_the_far_atoms'_eV": -0.05, "atoms": ["P 0.59 0.33 1.87 -0.08", "P 0.59 0.33 5.70 -0.08", "Ga -1.14 0.39 7.64 0.08", "Ga -1.15 0.42 3.79 0.07", "Ga 1.73 -1.70 1.95 0.09", "Ga 1.73 -1.70 5.61 0.09", "P -2.47 -0.25 5.71 -0.12", "P -2.47 -0.25 1.87 -0.12", "P 1.75 2.20 1.85 0.02", "P 1.75 2.20 5.71 0.02", "P -0.21 -3.05 4.92 -0.01", "P -0.21 -3.05 2.65 -0.01", "P -1.44 2.71 7.65 -0.11", "P -1.44 2.73 3.79 -0.11", "Ga 0.81 3.24 7.64 0.10", "Ga 0.81 3.24 3.78 0.10", "Ga -2.43 -2.52 5.61 0.09", "Ga -2.43 -2.52 1.96 0.09", "P 2.89 -2.28 7.63 -0.11", "P 3.10 -2.26 3.78 -0.12", "Ga -2.50 3.51 1.86 0.10", "Ga -2.50 3.51 5.72 0.10"]}}, "notes_on_the_results": {"doubts": ["In r²SCAN this cell has little or no gap, so its energy and structure may depend on the few k-points along the line, and a hybrid's gap or moments there can be false.", "A core is split or spread over 7 Å, so its parts lie nearer to the other dislocation than its middle does, and its energy depends on this cell more than a compact one's."]}, "run_times": ["r²SCAN relaxations of a clean dipole's atoms and cell, in the DFT code, which lacked memory, which ended unfinished, 4 runs: 1,396 to 4,598 s each on 16 vCPUs (AMD EPYC).", "r²SCAN relaxations of a clean dipole's atoms and cell, in the DFT code, 4 runs (312 atoms): 607 to 4,791 s each on 32 vCPUs (AMD EPYC).", "r²SCAN band edges of a clean dipole, in the DFT code, 2 runs (312 atoms): 137 to 176 s each on 16 vCPUs (AMD EPYC).", "r²SCAN band edges of a clean dipole, in the DFT code (312 atoms): 48 s on one H200.", "r²SCAN single point of a clean dipole, with a search for lower electronic states, in the DFT code (312 atoms): 90 s on one H100.", "HSE06 single point of a clean dipole, with a search for lower electronic states, in the DFT code (312 atoms): 123 s on one H200.", "dielectric-dependent r²SCAN hybrid single point of a clean dipole, with a search for lower electronic states, in the DFT code (312 atoms): 128 s on one H200.", "r²SCAN relaxations of the stacking fault alone, in the DFT code (14 atoms): 61 s on 8 vCPUs (AMD EPYC).", "a search for other forms of the cores, with the learned potential PET-MAD, 3 runs (312 atoms): 318 to 698 s each on 16 vCPUs (AMD EPYC, Intel Xeon).", "r²SCAN single point of the perfect supercell, with a search for lower electronic states, in the DFT code (288 atoms): 22 s on one H200.", "HSE06 single point of the perfect supercell, with a search for lower electronic states, in the DFT code (288 atoms): 38 s on one H100.", "dielectric-dependent r²SCAN hybrid single point of the perfect supercell, with a search for lower electronic states, in the DFT code (288 atoms): 58 s on one H200.", "r²SCAN relaxations of a clean dipole's atoms and cell, in the DFT code, 2 runs (312 atoms): 1,124 to 1,128 s each on 16 vCPUs (AMD EPYC)."]}